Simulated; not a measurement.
{"property": "segregation of a dopant, solute or vacancy to a planar fault", "host": "GaN", "host_structure": "wurtzite", "fault": "I2 stacking fault on (0 0 0 1)", "guest": "Ge on a site of N, at a charge of −1", "series": ["Guests on sites of N at the I2 stacking fault on (0 0 0 1) in wurtzite GaN"], "definition": "A segregation energy is that of the cell with the guest at a site, less that with it at the reference, 12.6 Å from the fault's middle. A negative one means that the fault binds the guest. The cell has a uniform background of opposite charge, and no free carriers. The record is for this charge alone, which needn't be the stable one. The fault is polar: in r²SCAN an electron's potential energy steps by −0.191 eV across it, as the height rises towards the cation face. So a negative guest lies 0.191 eV higher anywhere below the fault, until free carriers screen the step. Its energies are shifted to count from the crystal on the other side, with the repeated cell's own field taken out. Every method takes r²SCAN's step, so they agree more than they otherwise would.", "method": "r²SCAN, with plane waves and PAW, in a fixed periodic cell of 240 sites, in which the faults lie 26 Å apart and the guest 11.0 Å from its images. The learned potential PET-MAD, which knows no charge, relaxed 24 starts, with the guest or its neighbours pushed off each site. r²SCAN relaxed every atom, from each ideal site, shaken and without symmetry. The plane waves faded out smoothly about a cutoff of 510 eV, with Gaussian smearing of 0.01 eV, and energies are taken to zero width. The k-mesh was 2×2×1, shifted off Γ. The DFT code's search for lower electronic states ran on each final structure, and included magnetic ones. HSE06 and PBEsol repeated the main sites as single points on r²SCAN's structures, at 480 and 480 eV. The structures were scaled by 1.000 for PBEsol, which brings the pure host to that functional's own volume. There is no spin–orbit coupling, and no vibration or temperature. Neighbours are listed out to 2.37 Å, or to 1.22 times the nearest one's distance if that is more.", "known_errors": "No segregation energy has been checked against a measurement. Wider or longer cells moved ten guests' energies by 0.003 eV (3%) on average, and at most by 0.019. A search with about three times the starts, and harder shakes, changed one of 32 cases drawn at random by over 0.01 eV: an interstitial H, by 0.08. None of those guests had a lone pair.", "segregation_energy_on_the_site_nearest_the_fault's_middle_eV": {"r2SCAN": -0.023, "HSE06": -0.044, "PBEsol": -0.001}, "agreement": "A method is within 0.01 of zero, so the sign is unsure. They span 0.043, or 190% of their mean size.", "lowest_site_near_the_fault": {"height_ang": 2.27, "segregation_energy_eV": {"r2SCAN": -0.049, "HSE06": -0.067, "PBEsol": -0.031}}, "sites": [{"height_ang": -0.32, "segregation_energy_eV": {"r2SCAN": -0.023, "HSE06": -0.044, "PBEsol": -0.001}, "r2SCAN": {"without_the_guest": {"stacking": "cubic", "neighbours_ang": "3 Ga at 1.947, 1 Ga at 1.954", "bader_charge_e": -1.66}, "neighbours_ang": "3 Ga at 2.208, 1 Ga at 2.219", "move_off_the_site_ang": 0.0, "bader_charge_e": -0.77, "gap_on_a_mesh_that_misses_the_band_edges_eV": 1.66}}, {"height_ang": 2.27, "segregation_energy_eV": {"r2SCAN": -0.049, "HSE06": -0.067, "PBEsol": -0.031}, "r2SCAN": {"without_the_guest": {"stacking": "cubic", "neighbours_ang": "3 Ga at 1.947, 1 Ga at 1.954", "bader_charge_e": -1.66}, "neighbours_ang": "4 Ga at 2.211", "move_off_the_site_ang": 0.02, "bader_charge_e": -0.8, "gap_on_a_mesh_that_misses_the_band_edges_eV": 1.73}}, {"height_ang": -2.92, "segregation_energy_eV": {"r2SCAN": 0.114}, "r2SCAN": {"without_the_guest": {"stacking": "hexagonal", "neighbours_ang": "3 Ga at 1.946, 1 Ga at 1.952", "bader_charge_e": -1.66}, "neighbours_ang": "3 Ga at 2.208, 1 Ga at 2.224", "move_off_the_site_ang": 0.01, "bader_charge_e": -0.78, "gap_on_a_mesh_that_misses_the_band_edges_eV": 1.56}}, {"height_ang": 4.87, "segregation_energy_eV": {"r2SCAN": -0.004}, "r2SCAN": {"without_the_guest": {"stacking": "hexagonal", "neighbours_ang": "3 Ga at 1.946, 1 Ga at 1.952", "bader_charge_e": -1.67}, "neighbours_ang": "3 Ga at 2.210, 1 Ga at 2.218", "move_off_the_site_ang": 0.01, "bader_charge_e": -0.81, "gap_on_a_mesh_that_misses_the_band_edges_eV": 1.71}}, {"height_ang": -10.69, "segregation_energy_eV": {"r2SCAN": 0.192}, "r2SCAN": {"without_the_guest": {"stacking": "hexagonal", "neighbours_ang": "3 Ga at 1.946, 1 Ga at 1.952", "bader_charge_e": -1.67}, "neighbours_ang": "3 Ga at 2.210, 1 Ga at 2.219", "move_off_the_site_ang": 0.01, "bader_charge_e": -0.81, "gap_on_a_mesh_that_misses_the_band_edges_eV": 1.53}}, {"height_ang": 12.64, "role": "the reference", "stands_at_eV": 0.0, "r2SCAN": {"without_the_guest": {"stacking": "hexagonal", "neighbours_ang": "3 Ga at 1.946, 1 Ga at 1.952", "bader_charge_e": -1.67}, "neighbours_ang": "3 Ga at 2.210, 1 Ga at 2.219", "move_off_the_site_ang": 0.01, "bader_charge_e": -0.81, "gap_on_a_mesh_that_misses_the_band_edges_eV": 1.56}}], "clean_fault_r2SCAN": {"energy_mJ_per_m2": 52.3, "expansion_along_the_normal_ang": 0.009, "volume_for_each_site_ang3": 11.38}, "perfect_crystal_r2SCAN": {"space_group": "P6_3mc (186)", "unstrained_cell_to_which_the_indices_refer": {"a_ang": 3.184, "b_ang": 3.184, "c_ang": 5.184, "alpha": 90.0, "beta": 90.0, "gamma": 120.0}, "bulk_modulus_at_fixed_shape_and_sites_GPa": 197, "unstrained_gap_eV": 2.37}, "structures_r2SCAN": {"about": "The atoms are those nearest the guest, in Å from it, with z along the fault's normal.", "cell_ang": [[9.551, -5.514, 0.0], [0.0, 11.029, 0.0], [-1.592, -0.919, 25.93]], "at_a_height_of_-0.32_ang": ["Ge 0.000 0.000 0.000", "Ga 1.802 1.041 0.738", "Ga -0.001 -2.081 0.739", "Ga -1.803 1.040 0.739", "Ga 0.000 0.000 -2.219", "N 1.657 2.850 0.008", "N 3.297 0.010 0.008", "N 1.639 -2.860 0.008", "N -1.658 2.850 0.008", "N -1.640 -2.861 0.008", "N -3.298 0.010 0.008", "N 1.652 -0.954 -2.698", "N 0.000 1.907 -2.698", "N -1.652 -0.954 -2.698", "N 1.656 0.956 2.711", "N -0.001 -1.914 2.711", "N -1.658 0.956 2.711"], "at_the_reference": ["Ge 0.000 0.000 0.000", "Ga -1.799 1.038 0.754", "Ga 0.000 -2.077 0.754", "Ga 1.799 1.039 0.754", "Ga 0.000 0.000 -2.219", "Ga 0.000 0.000 3.181", "N -1.663 2.845 0.019", "N 1.663 2.846 0.019", "N 3.296 0.017 0.019", "N -1.633 -2.863 0.019", "N 1.632 -2.863 0.019", "N -3.296 0.017 0.019", "N 1.650 0.953 -2.701", "N 0.000 -1.906 -2.701", "N -1.651 0.953 -2.701", "N -1.655 0.955 2.715", "N 0.000 -1.911 2.715", "N 1.655 0.955 2.716"]}, "run_times": ["r²SCAN relaxation of the perfect crystal, in the DFT code (4 atoms): 12 s on 8 vCPUs (AMD EPYC).", "r²SCAN relaxation of a fault, with single points of it and of the perfect crystal, in the DFT code, 2 runs (20 to 40 atoms): 42 to 134 s each on 16 vCPUs (AMD EPYC).", "a search of a guest's sites and forms on the learned potential PET-MAD (240 atoms): 201 s on 16 vCPUs (Intel Xeon).", "r²SCAN runs of the wide cell without a guest, in the DFT code, 2 runs (240 atoms): 60 to 125 s each on 16 vCPUs (AMD EPYC, Intel Xeon).", "r²SCAN relaxation and single point of a guest at one site, in the DFT code, 6 runs (240 atoms): 442 to 1,216 s each on 16 vCPUs (AMD EPYC, Intel Xeon).", "HSE06 single points on r²SCAN's structures, in the DFT code (240 atoms): 4,467 s on 32 vCPUs (AMD EPYC 9755).", "PBEsol search for the perfect crystal's volume, in the DFT code (4 atoms): 4 s on 8 vCPUs (AMD EPYC).", "PBEsol single points on r²SCAN's structures, in the DFT code, 3 runs (240 atoms): 193 to 227 s each on 16 vCPUs (AMD EPYC, Intel Xeon)."]}